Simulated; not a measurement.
{"formula": "Cm(NO3)(SO4)·3H2O", "space_group": "P2_1/m", "property": "magnetic ground state among collinear orders", "method": {"name": "r²SCAN+rVV10", "program": "dft", "known_error": "On compounds of Ce, Yb and the actinides in our tests, it told rightly whether a magnet has a net moment or is an antiferromagnet in 29 of 41, and gave moments to 30 of 43 that have no magnetic order."}, "notes": ["The moments are spins alone, and a site's is that within a sphere whose radius is about 0.4 of its atom's shortest bond.", "The values with spin–orbit coupling rest on a further run, with no atom moved and the spins started along c. All the others leave it out.", "Nearly all the compounds of Cm from which the hull is built are copies of like elements' compounds, so a missing competing phase is likelier than usual.", "The gap in r²SCAN+rVV10 is typically 20 to 30% too narrow, by our tests.", "With spin–orbit coupling a gap in r²SCAN+rVV10 is usually too narrow, so it needn't be nearer the real one than the gap without."], "caution": "Some of these results are doubtful; see the notes after them.", "values": {"magnetic_order": "antiferromagnetic", "kind_of_order_is_decided_in_this_method": false, "net_moment_μB_per_formula_unit": 0.0, "site_moments_μB": {"Cm": [6.5, -6.5]}, "with_spin_orbit": {"sizes_of_spin_moments_μB": {"Cm": 6.32}}, "without_it_on_the_same_k_points": {"sizes_of_spin_moments_μB": {"Cm": 6.5}}, "list_of_orders": [{"order": "spins opposed in all of the Cm–Cm pairs at 5.52 Å, none at 6.08 Å and none at 6.35 Å", "energy_meV_per_magnetic_atom": -0.2}, {"order": "the ground state's order (spins opposed in all of the Cm–Cm pairs at 5.52 Å, none at 6.08 Å and all at 6.35 Å)", "energy_meV_per_magnetic_atom": -0.2}, {"order": "spins opposed in all of the Cm–Cm pairs at 5.52 Å, all at 6.08 Å and all at 6.35 Å", "energy_meV_per_magnetic_atom": -0.2}, {"order": "spins opposed in all of the Cm–Cm pairs at 5.52 Å, all at 6.08 Å and none at 6.35 Å", "energy_meV_per_magnetic_atom": -0.2}, {"order": "parallel spins", "energy_meV_per_magnetic_atom": 0}]}, "structure": {"cell": {"a": 6.078, "b": 6.947, "c": 8.866, "beta": 93.8}, "sites": [["N", "2e", 0.1775, 0.25, 0.023], ["H", "4f", 0.025, 0.0508, 0.2722], ["H", "4f", 0.102, 0.5847, 0.4054], ["H", "4f", 0.2773, 0.636, 0.0573], ["Cm", "2e", 0.3482, 0.25, 0.7117], ["S", "2e", 0.4999, 0.25, 0.3813], ["O", "2e", 0.079, 0.25, 0.1398], ["O", "2e", 0.2773, 0.25, 0.4416], ["O", "2e", 0.6814, 0.25, 0.8833], ["O", "2e", 0.6573, 0.25, 0.518], ["O", "4f", 0.0248, 0.0487, 0.6612], ["O", "4f", 0.2283, 0.0953, 0.9592], ["O", "4f", 0.4735, 0.578, 0.7127]], "relaxed_in": "r²SCAN+rVV10", "starting_structure": "a guess, made by putting other elements into another crystal's structure, with its cell estimated from like compounds, by learned potentials and a fit to DFT's volumes"}, "ground_state": {"method": "r²SCAN+rVV10", "program": "dft", "energy_above_hull_meV_per_atom": 0}, "notes_on_the_results": {"notes": ["By their coarse meshes of k-points, the list's energies can be several meV off.", "The lowest orders that were compared lie within 1 meV per magnetic atom of each other, so in this method the crystal would order only below about 10 K, if at all, unless other pairs of spins couple more strongly.", "The magnetic order is undecided, since the lowest states are too close to rank with confidence. One of them has a net moment of 7.0 μB per formula unit, and the values are for another. Spins are opposed in all of the Cm–Cm pairs at 5.52 Å and in none at 6.08 Å. The spins form alternating (001) layers, 3.8 to 5.1 Å apart.", "This is the lowest state found from ten collinear starts. The list's distances and energies, per Cm, are from rougher runs with fewer k-points, on the structure relaxed from parallel spins. With the full k-points, and relaxed only where that promised a gain, this state lies 0.2 meV per Cm below parallel spins. Relaxing this order promised next to no gain, so its structure is the one to which the parallel start relaxed. The gap depends on the order: in r²SCAN+rVV10 and on the same k-points, another state, with a net moment of 7.0 μB per formula unit, has a gap that is 0.07 eV narrower. The list leaves out further states, from −0.1 up."]}}